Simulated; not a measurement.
{"series": "Selective deposition: HfCp(NMe₂)₃ [(cyclopentadienyl)tris(dimethylamido)hafnium] on a layer of SiMe₃(NMe₂) [(dimethylamino)trimethylsilane] on each surface", "what_changes": "the surface", "about": "These values are gathered from the members' own records, and the series may have further members that aren't given here. A pair of members is compared in the methods that have both. The methods disagree on it if two put it in opposite orders, each by more than any stated margin, and it's otherwise too close to tell if one is within that margin. Signs are counted likewise. A percentage is null where the mean size is within the margin. Agreement between methods doesn't show that they're right.", "quantities": [{"quantity": "the whole precursor's adsorption energy on the full layer, in eV", "methods_and_checks": ["Plane-wave PAW DFT on slabs in the DFT code. Learned potentials proposed the structures, r²SCAN+rVV10 converged them, and any other method is a single point on those. Energies have no zero-point terms. Each member has the fastest of its searched reactions, by transition-state theory at 250 °C and 10 Pa, so the sort can change along the series. A product can fall back until its by-product leaves, or until a further step uses it up, which is assumed to take a second. An H atom that splits off an arriving molecule on a metal is assumed not to return. The layer is one packing in a small periodic cell, on an ideal slab, and a missing molecule repeats in every cell. A real layer has a range of gaps, and boundaries and dirt, and can spread aside to make room. A co-reactant can also change it, as by hydrolysing a silane's remaining ligands. So these numbers don't say whether a real film grows. No barrier in a layer has been checked against a measurement. Forty cases on layers were searched again, from another seed and with twice the effort. In r²SCAN+rVV10, 76 bound states moved by 0.06 eV on average (5% of the binding), and three were lower by 0.2 to 0.9 eV. 126 reactions' tops moved by 0.15 eV (13% of their mean distance from the gas's level): 12 were lower by 0.2 to 1.3 eV, and 14 higher by 0.2 to 1.0. So the fastest rate at 250 °C moved over a hundredfold on 17 of 75 faces. Both searches share their potentials and their rules for sites, and can miss the same path. These are calculated steps on ideal slabs, and no forecast of whether or where a film grows, even where the methods agree. A rule that we built on such steps called 22 of 50 published cases of selective deposition rightly (44%), where always saying “no selectivity” gets 25."], "members": [{"member": "amorphous HfO₂ with 6.7 OH per nm²", "r²SCAN+rVV10": -0.86, "rev-vdW-DF2": -0.72, "optB88-vdW": -1.15, "HSE06-D3(BJ)": -0.96, "ωB97M-V": -1.02}, {"member": "amorphous SiO₂ with 4.1 OH per nm²", "r²SCAN+rVV10": -0.64, "rev-vdW-DF2": -0.53, "optB88-vdW": -0.93, "HSE06-D3(BJ)": -0.68, "ωB97M-V": -0.77}, {"member": "bare Ru(0001)", "r²SCAN+rVV10": -0.78, "rev-vdW-DF2": -0.65, "optB88-vdW": -0.93}, {"member": "bare W(110)", "r²SCAN+rVV10": -0.68, "rev-vdW-DF2": -0.61, "optB88-vdW": -0.91}], "agreement": {"margin": 0.1, "all methods": {"on_each_member's_sign": {"agree": 4, "disagree": 0}, "on_each_pair's_order": {"agree": 2, "disagree": 0, "too_close_to_tell": 4}}, "rev-vdW-DF2 against r²SCAN+rVV10": {"on_each_member's_sign": {"agree": 4, "disagree": 0}, "on_each_pair's_order": {"agree": 3, "disagree": 0, "too_close_to_tell": 3}, "mean_difference": 0.113, "mean_absolute_difference_as_percent_of_the_mean_size": 15.2, "mean_absolute_difference_in_changes_between_members_as_percent_of_their_mean_size": 30.3}, "optB88-vdW against r²SCAN+rVV10": {"on_each_member's_sign": {"agree": 4, "disagree": 0}, "on_each_pair's_order": {"agree": 2, "disagree": 0, "too_close_to_tell": 4}, "mean_difference": -0.24, "mean_absolute_difference_as_percent_of_the_mean_size": 32.4, "mean_absolute_difference_in_changes_between_members_as_percent_of_their_mean_size": 63.2}, "HSE06-D3(BJ) against r²SCAN+rVV10": {"on_each_member's_sign": {"agree": 2, "disagree": 0}, "on_each_pair's_order": {"agree": 1, "disagree": 0}, "mean_difference": -0.07, "mean_absolute_difference_as_percent_of_the_mean_size": 9.3, "mean_absolute_difference_in_changes_between_members_as_percent_of_their_mean_size": 27.3}, "ωB97M-V against r²SCAN+rVV10": {"on_each_member's_sign": {"agree": 2, "disagree": 0}, "on_each_pair's_order": {"agree": 1, "disagree": 0}, "mean_difference": -0.145, "mean_absolute_difference_as_percent_of_the_mean_size": 19.3, "mean_absolute_difference_in_changes_between_members_as_percent_of_their_mean_size": 13.6}}}, {"quantity": "the energy of the fastest reaction's top on the full layer, from the reactants, in eV", "methods_and_checks": ["Plane-wave PAW DFT on slabs in the DFT code. Learned potentials proposed the structures, r²SCAN+rVV10 converged them, and any other method is a single point on those. Energies have no zero-point terms. Each member has the fastest of its searched reactions, by transition-state theory at 250 °C and 10 Pa, so the sort can change along the series. A product can fall back until its by-product leaves, or until a further step uses it up, which is assumed to take a second. An H atom that splits off an arriving molecule on a metal is assumed not to return. The layer is one packing in a small periodic cell, on an ideal slab, and a missing molecule repeats in every cell. A real layer has a range of gaps, and boundaries and dirt, and can spread aside to make room. A co-reactant can also change it, as by hydrolysing a silane's remaining ligands. So these numbers don't say whether a real film grows. No barrier in a layer has been checked against a measurement. Forty cases on layers were searched again, from another seed and with twice the effort. In r²SCAN+rVV10, 76 bound states moved by 0.06 eV on average (5% of the binding), and three were lower by 0.2 to 0.9 eV. 126 reactions' tops moved by 0.15 eV (13% of their mean distance from the gas's level): 12 were lower by 0.2 to 1.3 eV, and 14 higher by 0.2 to 1.0. So the fastest rate at 250 °C moved over a hundredfold on 17 of 75 faces. Both searches share their potentials and their rules for sites, and can miss the same path. These are calculated steps on ideal slabs, and no forecast of whether or where a film grows, even where the methods agree. A rule that we built on such steps called 22 of 50 published cases of selective deposition rightly (44%), where always saying “no selectivity” gets 25."], "members": [{"member": "amorphous HfO₂ with 6.7 OH per nm²", "note": "O–H* + HfCp(NMe₂)₃ → O–Hf(C₅H₅)(NMe₂)₂* + HNMe₂. Somewhere on its path other bonds changed too, or an inhibitor was pushed up.", "r²SCAN+rVV10": 1.21, "rev-vdW-DF2": 1.43, "optB88-vdW": 0.91, "HSE06-D3(BJ)": 1.21, "ωB97M-V": 1.06}, {"member": "amorphous SiO₂ with 4.1 OH per nm²", "note": "O–H* + HfCp(NMe₂)₃ → O–Hf(C₅H₅)(NMe₂)₂* + HNMe₂. Its top is a constrained structure, and no saddle.", "r²SCAN+rVV10": 1.49, "rev-vdW-DF2": 1.88, "optB88-vdW": 1.31, "HSE06-D3(BJ)": 1.62, "ωB97M-V": 1.08}, {"member": "bare Ru(0001)", "note": "HfCp(NMe₂)₃ → C₁₁H₂₂HfN₃* + H*, by C–H scission. Somewhere on its path inhibitors have moved across the face, with no barrier calculated for that.", "r²SCAN+rVV10": 0.39, "rev-vdW-DF2": 0.64, "optB88-vdW": 0.32}, {"member": "bare W(110)", "note": "HfCp(NMe₂)₃ → C₁₁H₂₂HfN₃* + H*, by C–H scission. Somewhere on its path inhibitors have moved across the face, with no barrier calculated for that.", "r²SCAN+rVV10": 0.55, "rev-vdW-DF2": 0.74, "optB88-vdW": 0.47}], "agreement": {"margin": 0.1, "all methods": {"on_each_member's_sign": {"agree": 4, "disagree": 0}, "on_each_pair's_order": {"agree": 4, "disagree": 0, "too_close_to_tell": 2}}, "rev-vdW-DF2 against r²SCAN+rVV10": {"on_each_member's_sign": {"agree": 4, "disagree": 0}, "on_each_pair's_order": {"agree": 5, "disagree": 0, "too_close_to_tell": 1}, "mean_difference": 0.262, "mean_absolute_difference_as_percent_of_the_mean_size": 28.8, "mean_absolute_difference_in_changes_between_members_as_percent_of_their_mean_size": 15.9}, "optB88-vdW against r²SCAN+rVV10": {"on_each_member's_sign": {"agree": 4, "disagree": 0}, "on_each_pair's_order": {"agree": 6, "disagree": 0}, "mean_difference": -0.157, "mean_absolute_difference_as_percent_of_the_mean_size": 17.3, "mean_absolute_difference_in_changes_between_members_as_percent_of_their_mean_size": 19.9}, "HSE06-D3(BJ) against r²SCAN+rVV10": {"on_each_member's_sign": {"agree": 2, "disagree": 0}, "on_each_pair's_order": {"agree": 1, "disagree": 0}, "mean_difference": 0.065, "mean_absolute_difference_as_percent_of_the_mean_size": 4.8, "mean_absolute_difference_in_changes_between_members_as_percent_of_their_mean_size": 46.4}, "ωB97M-V against r²SCAN+rVV10": {"on_each_member's_sign": {"agree": 2, "disagree": 0}, "on_each_pair's_order": {"agree": 0, "disagree": 0, "too_close_to_tell": 1}, "mean_difference": -0.28, "mean_absolute_difference_as_percent_of_the_mean_size": 20.7, "mean_absolute_difference_in_changes_between_members_as_percent_of_their_mean_size": 92.9}}}, {"quantity": "the whole precursor's adsorption energy on the layer with one molecule missing, in eV", "methods_and_checks": ["Plane-wave PAW DFT on slabs in the DFT code. Learned potentials proposed the structures, r²SCAN+rVV10 converged them, and any other method is a single point on those. Energies have no zero-point terms. Each member has the fastest of its searched reactions, by transition-state theory at 250 °C and 10 Pa, so the sort can change along the series. A product can fall back until its by-product leaves, or until a further step uses it up, which is assumed to take a second. An H atom that splits off an arriving molecule on a metal is assumed not to return. The layer is one packing in a small periodic cell, on an ideal slab, and a missing molecule repeats in every cell. A real layer has a range of gaps, and boundaries and dirt, and can spread aside to make room. A co-reactant can also change it, as by hydrolysing a silane's remaining ligands. So these numbers don't say whether a real film grows. No barrier in a layer has been checked against a measurement. Forty cases on layers were searched again, from another seed and with twice the effort. In r²SCAN+rVV10, 76 bound states moved by 0.06 eV on average (5% of the binding), and three were lower by 0.2 to 0.9 eV. 126 reactions' tops moved by 0.15 eV (13% of their mean distance from the gas's level): 12 were lower by 0.2 to 1.3 eV, and 14 higher by 0.2 to 1.0. So the fastest rate at 250 °C moved over a hundredfold on 17 of 75 faces. Both searches share their potentials and their rules for sites, and can miss the same path. These are calculated steps on ideal slabs, and no forecast of whether or where a film grows, even where the methods agree. A rule that we built on such steps called 22 of 50 published cases of selective deposition rightly (44%), where always saying “no selectivity” gets 25."], "members": [{"member": "amorphous HfO₂ with 6.7 OH per nm²", "r²SCAN+rVV10": -1.13, "rev-vdW-DF2": -0.96, "optB88-vdW": -1.4, "HSE06-D3(BJ)": -1.32, "ωB97M-V": -1.29}, {"member": "amorphous SiO₂ with 4.1 OH per nm²", "r²SCAN+rVV10": -0.77, "rev-vdW-DF2": -0.7, "optB88-vdW": -1.03, "HSE06-D3(BJ)": -0.83, "ωB97M-V": -0.85}, {"member": "bare Ru(0001)", "r²SCAN+rVV10": -2.57, "rev-vdW-DF2": -1.92, "optB88-vdW": -2.01}, {"member": "bare W(110)", "r²SCAN+rVV10": -2.19, "rev-vdW-DF2": -1.85, "optB88-vdW": -1.89}], "agreement": {"margin": 0.1, "all methods": {"on_each_member's_sign": {"agree": 4, "disagree": 0}, "on_each_pair's_order": {"agree": 5, "disagree": 0, "too_close_to_tell": 1}}, "rev-vdW-DF2 against r²SCAN+rVV10": {"on_each_member's_sign": {"agree": 4, "disagree": 0}, "on_each_pair's_order": {"agree": 5, "disagree": 0, "too_close_to_tell": 1}, "mean_difference": 0.307, "mean_absolute_difference_as_percent_of_the_mean_size": 18.5, "mean_absolute_difference_in_changes_between_members_as_percent_of_their_mean_size": 29.6}, "optB88-vdW against r²SCAN+rVV10": {"on_each_member's_sign": {"agree": 4, "disagree": 0}, "on_each_pair's_order": {"agree": 6, "disagree": 0}, "mean_difference": 0.0825, "mean_absolute_difference_as_percent_of_the_mean_size": 20.9, "mean_absolute_difference_in_changes_between_members_as_percent_of_their_mean_size": 47.2}, "HSE06-D3(BJ) against r²SCAN+rVV10": {"on_each_member's_sign": {"agree": 2, "disagree": 0}, "on_each_pair's_order": {"agree": 1, "disagree": 0}, "mean_difference": -0.125, "mean_absolute_difference_as_percent_of_the_mean_size": 13.2, "mean_absolute_difference_in_changes_between_members_as_percent_of_their_mean_size": 36.1}, "ωB97M-V against r²SCAN+rVV10": {"on_each_member's_sign": {"agree": 2, "disagree": 0}, "on_each_pair's_order": {"agree": 1, "disagree": 0}, "mean_difference": -0.12, "mean_absolute_difference_as_percent_of_the_mean_size": 12.6, "mean_absolute_difference_in_changes_between_members_as_percent_of_their_mean_size": 22.2}}}, {"quantity": "the energy of the fastest reaction's top on the layer with one molecule missing, from the reactants, in eV", "methods_and_checks": ["Plane-wave PAW DFT on slabs in the DFT code. Learned potentials proposed the structures, r²SCAN+rVV10 converged them, and any other method is a single point on those. Energies have no zero-point terms. Each member has the fastest of its searched reactions, by transition-state theory at 250 °C and 10 Pa, so the sort can change along the series. A product can fall back until its by-product leaves, or until a further step uses it up, which is assumed to take a second. An H atom that splits off an arriving molecule on a metal is assumed not to return. The layer is one packing in a small periodic cell, on an ideal slab, and a missing molecule repeats in every cell. A real layer has a range of gaps, and boundaries and dirt, and can spread aside to make room. A co-reactant can also change it, as by hydrolysing a silane's remaining ligands. So these numbers don't say whether a real film grows. No barrier in a layer has been checked against a measurement. Forty cases on layers were searched again, from another seed and with twice the effort. In r²SCAN+rVV10, 76 bound states moved by 0.06 eV on average (5% of the binding), and three were lower by 0.2 to 0.9 eV. 126 reactions' tops moved by 0.15 eV (13% of their mean distance from the gas's level): 12 were lower by 0.2 to 1.3 eV, and 14 higher by 0.2 to 1.0. So the fastest rate at 250 °C moved over a hundredfold on 17 of 75 faces. Both searches share their potentials and their rules for sites, and can miss the same path. These are calculated steps on ideal slabs, and no forecast of whether or where a film grows, even where the methods agree. A rule that we built on such steps called 22 of 50 published cases of selective deposition rightly (44%), where always saying “no selectivity” gets 25."], "members": [{"member": "amorphous HfO₂ with 6.7 OH per nm²", "note": "O–H* + HfCp(NMe₂)₃ → O–Hf(C₅H₅)(NMe₂)₂* + HNMe₂. Somewhere on its path other bonds changed too, or an inhibitor was pushed up.", "r²SCAN+rVV10": -0.5, "rev-vdW-DF2": -0.27, "optB88-vdW": -0.73, "HSE06-D3(BJ)": -0.64, "ωB97M-V": -0.62}, {"member": "amorphous SiO₂ with 4.1 OH per nm²", "note": "O–H* + HfCp(NMe₂)₃ → O–Hf(C₅H₅)(NMe₂)₂* + HNMe₂. ", "rev-vdW-DF2": -0.44, "optB88-vdW": -0.82, "ωB97M-V": -0.65}, {"member": "bare Ru(0001)", "note": "HfCp(NMe₂)₃ → C₁₁H₂₂HfN₃* + H*, by C–H scission. Somewhere on its path inhibitors have moved across the face, with no barrier calculated for that.", "r²SCAN+rVV10": -2.17, "rev-vdW-DF2": -1.55, "optB88-vdW": -1.54}, {"member": "bare W(110)", "note": "HfCp(NMe₂)₃ → C₁₁H₂₂HfN₃* + H*, by C–H scission.", "r²SCAN+rVV10": -1.45, "rev-vdW-DF2": -0.96, "optB88-vdW": -0.96}]}]}